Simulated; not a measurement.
{"formula": "La5RuSn3", "space_group": "P6_3/mcm", "property": "plasma frequency and Fermi velocity", "method": {"name": "r²SCAN", "program": "The DFT code and BoltzTraP2 26.3.1", "known_error": "In our tests on 28 metals, its plasma frequencies missed the measured ones by 13% in the median and were mostly too high, most of all in the magnets Fe and FeSn, at 1.7 and 2.6 times the measured."}, "notes": ["BoltzTraP2 interpolated the bands from 560 irreducible k-points. The sums over the Fermi surface are at 300 K, without spin–orbit coupling. The plasma frequency is Drude's, unscreened. All electrons are taken to have one mean free path λ, which isn't calculated. Correlations that make electrons heavier are left out."], "structure": {"cell": {"a": 9.65, "c": 7.084}, "sites": [["La", "4d", "1/3", "2/3", 0], ["La", "6g", 0.2331, 0, 0.25], ["Ru", "2b", 0, 0, 0], ["Sn", "6g", 0.5912, 0, 0.25]], "relaxed_in": "r²SCAN", "starting_structure": "a guess, made by putting other elements into another crystal's structure, and relaxing or resizing it with learned potentials"}, "values": {"plasma_frequency_eV": 1.67, "rms_fermi_velocity_1e5_m_per_s": 1.98, "resistivity_times_mean_free_path_1e-16_ohm_m2": 40.6, "lowest_plasma_frequency_eV": 1.3, "highest_plasma_frequency_eV": 2.24, "resistivity_times_mean_free_path_along_best_axis_1e-16_ohm_m2": 23.6, "resistivity_times_mean_free_path_along_worst_axis_1e-16_ohm_m2": 63.6}, "ground_state": {"method": "r²SCAN", "program": "dft", "energy_above_hull_meV_per_atom": 67, "magnetic_order": "none"}, "notes_on_the_results": {"notes": ["The plasma frequency is 1.30 eV in the ab plane and 2.24 along c, with a root mean square of 1.67. On their own k-mesh, these sums have 0.86 states per eV and atom at the Fermi level.", "The resistivity times λ is 63.6 × 10⁻¹⁶ Ω m² in the ab plane and 23.6 along c, with a harmonic mean of 40.6."]}, "run_times": {"this_property": ["r²SCAN single point with band energies, 9 runs (18 atoms, 96 k-points): from 24 s (bands at 48 k-points) to 2.3 min (bands at 320 k-points) on 16 vCPUs (Intel Xeon), summing to 13 min.", "BoltzTraP2, band interpolation and Boltzmann transport, 5 runs (18 atoms): from 3 s (11 bands, 20 irreducible k-points) to 7 s (12 bands, 560 irreducible k-points) on 4 vCPUs (Intel Xeon), summing to 19 s.", "Together these used 3.5 vCPU-hours."]}}